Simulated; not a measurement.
{"series": "Wet etching of GeH₂(SiH₃)–SiH₃ by HF₂⁻", "what_changes": "the number of explicit waters", "about": "These values are gathered from the members' own records, and the series may have further members that aren't given here. A pair of members is compared in the methods that have both. The methods disagree on it if two put it in opposite orders, each by more than any stated margin, and it's otherwise too close to tell if one is within that margin. Signs are counted likewise. A percentage is null where the mean size is within the margin. Agreement between methods doesn't show that they're right.", "quantities": [{"quantity": "the free-energy barrier at 25 °C, in kJ/mol, as the largest rise from the separate reactants, their complex or an intermediate", "methods_and_checks": ["Each cluster is a free molecule, whose name gives the bond that breaks after a dash, or as atoms 1 and 2 of its SMILES, and one step's rate isn't a film's etch rate. The functionals' values are def2-TZVPD single points by PySCF 2.15.1, in SMD water unless another continuum is named, on B3LYP-D4's structures, which a learned potential proposed, and with B3LYP-D4's vibrations. Any CCSD(T) is Psi4 1.11's DLPNO, with MP2's correction to the basis limit and ωB97M-V's solvation. The separate reactants are the cluster alone, and the etchant with its waters, each at 1 mol/L but for water, which is pure. Every method's barrier is along the path whose top is the lowest found by ωB97M-V, though it may start from a minimum beside that path, and every method's highest free energy is on that same path, which needn't be the lowest by the other methods. These calculations missed their check against measurements. ωB97M-V's barriers are 13 kJ/mol (17%) off on average for molecules in water, and order 49 of 53 clearly different pairs rightly, but its differences are about as far off as the measured ones are large. Against films' etch rates it's 27 kJ/mol (30%) off for Si, Ge and their compounds, and 44 (54%) too low for metals' oxides. It orders only 24 of 35 clear pairs of films rightly, and wrongly makes nitride faster than silica in dilute HF, and Ge slower than Si in H₂O₂.", {"for": ["no further water molecules", "1 further water molecule"], "about": "The continuum alone hydrates a small ion too weakly, so with few waters the separate reactants lie too high, by tens of kJ/mol where there are none, and the levels above them are too low. The barrier can still be much higher, with so little water to carry a proton or hydrate the group that leaves."}], "members": [{"member": "no further water molecules", "note": "Direct.", "ωB97M-V": 139.0, "PBE0-D3(BJ)": 146.2, "r²SCAN-D4": 137.7, "LC-ωPBE-D3(BJ)": 154.5, "CCSD(T)": 155.7, "ωB97M-V in C-PCM": 142.7}, {"member": "1 further water molecule", "note": "Direct.", "ωB97M-V": 154.4, "PBE0-D3(BJ)": 162.5, "r²SCAN-D4": 152.8, "LC-ωPBE-D3(BJ)": 169.6, "CCSD(T)": 172.3, "ωB97M-V in C-PCM": 159.7}, {"member": "2 further water molecules", "note": "Direct.", "ωB97M-V": 164.9, "PBE0-D3(BJ)": 170.7, "r²SCAN-D4": 160.2, "LC-ωPBE-D3(BJ)": 179.2, "CCSD(T)": 184.9, "ωB97M-V in C-PCM": 169.4}, {"member": "3 further water molecules", "note": "Direct.", "ωB97M-V": 169.4, "PBE0-D3(BJ)": 172.0, "r²SCAN-D4": 164.1, "LC-ωPBE-D3(BJ)": 182.6, "CCSD(T)": 190.7, "ωB97M-V in C-PCM": 172.1}, {"member": "4 further water molecules", "note": "Direct.", "ωB97M-V": 163.4, "PBE0-D3(BJ)": 163.4, "r²SCAN-D4": 156.6, "LC-ωPBE-D3(BJ)": 175.8, "ωB97M-V in C-PCM": 161.4}, {"member": "6 further water molecules", "note": "Direct.", "ωB97M-V": 161.5, "PBE0-D3(BJ)": 166.0, "r²SCAN-D4": 161.7, "LC-ωPBE-D3(BJ)": 171.1, "ωB97M-V in C-PCM": 168.4}], "agreement": {"margin": 4.0, "all methods": {"on_each_member's_sign": {"agree": 6, "disagree": 0}, "on_each_pair's_order": {"agree": 8, "disagree": 1, "too_close_to_tell": 6}}, "PBE0-D3(BJ) against ωB97M-V": {"on_each_member's_sign": {"agree": 6, "disagree": 0}, "on_each_pair's_order": {"agree": 9, "disagree": 0, "too_close_to_tell": 6}, "mean_difference": 4.7, "mean_absolute_difference_as_percent_of_the_mean_size": 3.0, "mean_absolute_difference_in_changes_between_members_as_percent_of_their_mean_size": 30.0}, "r²SCAN-D4 against ωB97M-V": {"on_each_member's_sign": {"agree": 6, "disagree": 0}, "on_each_pair's_order": {"agree": 9, "disagree": 0, "too_close_to_tell": 6}, "mean_difference": -3.25, "mean_absolute_difference_as_percent_of_the_mean_size": 2.1, "mean_absolute_difference_in_changes_between_members_as_percent_of_their_mean_size": 27.0}, "LC-ωPBE-D3(BJ) against ωB97M-V": {"on_each_member's_sign": {"agree": 6, "disagree": 0}, "on_each_pair's_order": {"agree": 10, "disagree": 0, "too_close_to_tell": 5}, "mean_difference": 13.4, "mean_absolute_difference_as_percent_of_the_mean_size": 8.4, "mean_absolute_difference_in_changes_between_members_as_percent_of_their_mean_size": 21.0}, "ωB97M-V in C-PCM against ωB97M-V": {"on_each_member's_sign": {"agree": 6, "disagree": 0}, "on_each_pair's_order": {"agree": 9, "disagree": 0, "too_close_to_tell": 6}, "mean_difference": 3.52, "mean_absolute_difference_as_percent_of_the_mean_size": 2.6, "mean_absolute_difference_in_changes_between_members_as_percent_of_their_mean_size": 28.6}, "CCSD(T) against ωB97M-V": {"on_each_member's_sign": {"agree": 4, "disagree": 0}, "on_each_pair's_order": {"agree": 6, "disagree": 0}, "mean_difference": 19.0, "mean_absolute_difference_as_percent_of_the_mean_size": 12.1, "mean_absolute_difference_in_changes_between_members_as_percent_of_their_mean_size": 15.6}}}, {"quantity": "the path's highest free energy above the separate reactants at 25 °C, in kJ/mol", "methods_and_checks": ["Each cluster is a free molecule, whose name gives the bond that breaks after a dash, or as atoms 1 and 2 of its SMILES, and one step's rate isn't a film's etch rate. The functionals' values are def2-TZVPD single points by PySCF 2.15.1, in SMD water unless another continuum is named, on B3LYP-D4's structures, which a learned potential proposed, and with B3LYP-D4's vibrations. Any CCSD(T) is Psi4 1.11's DLPNO, with MP2's correction to the basis limit and ωB97M-V's solvation. The separate reactants are the cluster alone, and the etchant with its waters, each at 1 mol/L but for water, which is pure. Every method's barrier is along the path whose top is the lowest found by ωB97M-V, though it may start from a minimum beside that path, and every method's highest free energy is on that same path, which needn't be the lowest by the other methods. These calculations missed their check against measurements. ωB97M-V's barriers are 13 kJ/mol (17%) off on average for molecules in water, and order 49 of 53 clearly different pairs rightly, but its differences are about as far off as the measured ones are large. Against films' etch rates it's 27 kJ/mol (30%) off for Si, Ge and their compounds, and 44 (54%) too low for metals' oxides. It orders only 24 of 35 clear pairs of films rightly, and wrongly makes nitride faster than silica in dilute HF, and Ge slower than Si in H₂O₂.", {"for": ["no further water molecules", "1 further water molecule"], "about": "The continuum alone hydrates a small ion too weakly, so with few waters the separate reactants lie too high, by tens of kJ/mol where there are none, and the levels above them are too low. The barrier can still be much higher, with so little water to carry a proton or hydrate the group that leaves."}], "members": [{"member": "no further water molecules", "ωB97M-V": 139.0, "PBE0-D3(BJ)": 146.2, "r²SCAN-D4": 137.7, "LC-ωPBE-D3(BJ)": 154.5, "CCSD(T)": 155.7, "ωB97M-V in C-PCM": 142.7}, {"member": "1 further water molecule", "ωB97M-V": 154.4, "PBE0-D3(BJ)": 162.5, "r²SCAN-D4": 152.8, "LC-ωPBE-D3(BJ)": 169.6, "CCSD(T)": 172.3, "ωB97M-V in C-PCM": 159.7}, {"member": "2 further water molecules", "ωB97M-V": 164.9, "PBE0-D3(BJ)": 170.7, "r²SCAN-D4": 160.2, "LC-ωPBE-D3(BJ)": 179.2, "CCSD(T)": 184.9, "ωB97M-V in C-PCM": 169.4}, {"member": "3 further water molecules", "ωB97M-V": 169.4, "PBE0-D3(BJ)": 172.0, "r²SCAN-D4": 164.1, "LC-ωPBE-D3(BJ)": 182.6, "CCSD(T)": 190.7, "ωB97M-V in C-PCM": 172.1}, {"member": "4 further water molecules", "ωB97M-V": 163.4, "PBE0-D3(BJ)": 163.4, "r²SCAN-D4": 156.6, "LC-ωPBE-D3(BJ)": 175.8, "ωB97M-V in C-PCM": 161.4}, {"member": "6 further water molecules", "ωB97M-V": 161.5, "PBE0-D3(BJ)": 166.0, "r²SCAN-D4": 161.7, "LC-ωPBE-D3(BJ)": 171.1, "ωB97M-V in C-PCM": 168.4}], "agreement": {"margin": 4.0, "all methods": {"on_each_member's_sign": {"agree": 6, "disagree": 0}, "on_each_pair's_order": {"agree": 8, "disagree": 1, "too_close_to_tell": 6}}, "PBE0-D3(BJ) against ωB97M-V": {"on_each_member's_sign": {"agree": 6, "disagree": 0}, "on_each_pair's_order": {"agree": 9, "disagree": 0, "too_close_to_tell": 6}, "mean_difference": 4.7, "mean_absolute_difference_as_percent_of_the_mean_size": 3.0, "mean_absolute_difference_in_changes_between_members_as_percent_of_their_mean_size": 30.0}, "r²SCAN-D4 against ωB97M-V": {"on_each_member's_sign": {"agree": 6, "disagree": 0}, "on_each_pair's_order": {"agree": 9, "disagree": 0, "too_close_to_tell": 6}, "mean_difference": -3.25, "mean_absolute_difference_as_percent_of_the_mean_size": 2.1, "mean_absolute_difference_in_changes_between_members_as_percent_of_their_mean_size": 27.0}, "LC-ωPBE-D3(BJ) against ωB97M-V": {"on_each_member's_sign": {"agree": 6, "disagree": 0}, "on_each_pair's_order": {"agree": 10, "disagree": 0, "too_close_to_tell": 5}, "mean_difference": 13.4, "mean_absolute_difference_as_percent_of_the_mean_size": 8.4, "mean_absolute_difference_in_changes_between_members_as_percent_of_their_mean_size": 21.0}, "ωB97M-V in C-PCM against ωB97M-V": {"on_each_member's_sign": {"agree": 6, "disagree": 0}, "on_each_pair's_order": {"agree": 9, "disagree": 0, "too_close_to_tell": 6}, "mean_difference": 3.52, "mean_absolute_difference_as_percent_of_the_mean_size": 2.6, "mean_absolute_difference_in_changes_between_members_as_percent_of_their_mean_size": 28.6}, "CCSD(T) against ωB97M-V": {"on_each_member's_sign": {"agree": 4, "disagree": 0}, "on_each_pair's_order": {"agree": 6, "disagree": 0}, "mean_difference": 19.0, "mean_absolute_difference_as_percent_of_the_mean_size": 12.1, "mean_absolute_difference_in_changes_between_members_as_percent_of_their_mean_size": 15.6}}}]}